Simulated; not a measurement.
{"material": "I4/mcm Ni₂B(110) on Fm-3m LaAs(100)", "family": "metals on semiconductors and insulators", "design": {"substrate": "LaAs", "film": "Ni2B", "fit": 1}, "method": "Our DFT code. r²SCAN+rVV10 with PAW at 480 eV and a dipole correction, on two stoichiometric slabs that meet at one interface, in vacuum. A metal's slab is about 12 Å thick, and another's about 18 to 22 Å, or less in the densest crystals. The learned potential PET-MAD, with D3, thins the strained film, relaxes each slab's far face, and searches the placings of a few stored endings. It moves a magnetic metal, and some other magnets, only as a whole, and those thin as a usual metal does. For up to three pairs of endings, DFT then relaxes up to 6 Å on each side of the interface, with the rest of the film rigid, and the same atoms of each slab alone. The values are those of the pair with the highest work of separation less the cost of its two cuts, which is the potential's less what the bare slabs gain in DFT. Band edges are the unstrained bulk crystals' in HSE06, plus spin–orbit shifts from r²SCAN in VASP where an element is as heavy as Cu (in a magnet, only with Se, Br, Te or I). They are lined up by the atoms' potentials in each slab's middle, and followed to the interface along any field there. Where a metal's carriers enter r²SCAN's own bands, they are read just behind the relaxed atoms. The crystals were relaxed once beforehand in VASP's r²SCAN+rVV10, and PET-MAD ranked their faces.", "check_against_measurements": {"summary": "The barriers were compared with published measurements on 249 pairs, whatever face was measured and with a pair's two barriers related by its measured gap, and were 0.45 eV off for electrons and 0.53 for holes (root mean square), with the largest misses on wide gaps. Their differences between two substrates under one metal beat predicting none, though for electrons only narrowly without the gaps of over 5 eV, but those between two metals on one substrate didn't: they were 0.44 eV off against 0.38, though 70% of those measured at 0.2 eV or more had the right sign. The works were compared with those of 62 pairs, mostly from liquid drops on ceramics or glass and then raised by 28% (the median by which the solid metals' calculated surface energies exceed their liquids' measured surface tensions), and were 0.76 J/m² too high on average, most of all on nitrides, SiC and diamond, and their differences were worse than predicting none (1.04 against 0.54 J/m²). The dipole is unchecked. Where two metals' barriers were calculated to differ by 0.65 eV or more, the measured difference was typically a third of that, so a ranking of metals is the calculation's, and may not hold in real contacts. The 25 electron barriers that were calculated at 0.6 eV or less, with 1.5 eV or more for holes, were 0.5 eV too low on average. About a fifth of the library was added after this comparison: most of its magnets, ordered alloys and semimetals, every crystal of over 24 atoms, and those with Pr, Nd or a noble gas. Eleven electron barriers with those metals, seven of them Cr's, were then 0.77 eV off, or 0.43 without Cr on BN, which was 2.2 eV too low. Three more were stopped unfinished.", "properties": {"electron barrier": {"bar": "missed, with an error in a change of substrate of 0.63 eV, against a bar of 0.40 and 1.31 for predicting no change", "least_change_taken_as_resolved": "0.65 eV"}, "hole barrier": {"bar": "missed, with an error in a change of substrate of 0.80 eV, against a bar of 0.40 and 1.71 for predicting no change", "least_change_taken_as_resolved": "0.8 eV"}}, "failed": {"a barrier's change between two metals on one substrate": "an error of 0.44 eV, against a bar of 0.40 and 0.38 for predicting no change", "work of separation": "an error in a change of 1.04 J/m², against a bar of 0.45 and 0.54 for predicting no change"}}, "known_limit": "Against measurements of liquid metals on crystals with a gap, this method's works of separation did worse than predicting no change. They are those of ideal, clean faces, and can be many times the measured ones, above all on diamond, SiC and nitrides. Our DFT code often warns that a k-mesh, which is shifted off Γ, lacks the crystal's symmetry. For 107 bulk crystals with that warning, the HSE06 gaps were within 0.1 eV of VASP's. Its effect on the slabs is untested.", "no_result": "LaAs has no gap in HSE06 with spin–orbit coupling.", "run_times": ["r²SCAN+rVV10 potentials and edges of a bulk crystal in our DFT code (2 atoms): 5 s on 16 vCPUs (AMD EPYC).", "HSE06 band edges of a bulk crystal in our DFT code (2 atoms): 5 s on 16 vCPUs (AMD EPYC).", "structure search with the learned potential PET-MAD and D3 (224 atoms): 407 s on 16 vCPUs (AMD EPYC)."]}